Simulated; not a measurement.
{"title": "Y dissolved in V₂AlC", "series": ["Guests in V₂AlC, on the Al site", "Guests in V₂AlC, on the V site", "Y in conducting carbides, on a metal's site"], "method": "Plane-wave PAW DFT in our DFT code, in a neutral periodic cell of the ideal crystal, of fixed size, at 0 K, with no zero-point energy or spin–orbit coupling. The learned potential PET-OMat-S 1.0 proposed starting structures, and gives none of the values. r²SCAN relaxed them with quicker settings: a 2×2×2 k-mesh, a smearing of 0.2 eV, coarser grids, larger cores for a host's late metals, and plane waves that fade out around 390 eV. r²SCAN's energies are single points at those structures, on a 6×6×5 mesh (interpolated from a coarser one) with that cutoff at 390 eV and a search for lower electronic and magnetic states, and are extrapolated from a smearing of 0.1 eV to none. PBEsol, RPBE and optB86b-vdW gave single points on the coarse mesh, with spin only where r²SCAN has moments and with those structures stretched to each one's own lattice, and take r²SCAN's correction for the mesh.", "definitions": "A solution energy is that of putting one guest atom in the crystal, and is positive where that costs energy. The guest comes from hexagonal close-packed Y. A removed host atom joins its own pure element (body-centred cubic V; face-centred cubic Al; diamond), so energies for different sites aren't for one equilibrium. A relaxation volume is by how much the defect would swell the crystal at a fixed shape (which the bulk modulus also assumes), from the cell's pressure. The strain energy is roughly what that swelling would take off the solution energy, and hasn't been taken off.", "known_errors": "These solution energies haven't been checked against measurements. In tests, a final mesh 1.6 times as dense moved 9 solution energies by 0.03 eV on average (0.9% of their size, and 0.06 eV at most). Cells of twice the size moved 15 solution energies by 0.05 eV on average (1.4% of their size, and 0.19 eV at most). VASP in our DFT code's place moved 9 solution energies by 0.01 eV on average (0.3% of their size, and 0.03 eV at most).", "host": {"name": "V₂AlC", "structure": "layered MAX phase", "space_group": "P6_3/mmc (194)", "r²SCAN lattice constants, Å": [2.886, 2.886, 13.119], "r²SCAN bulk modulus, GPa": 185, "supercell": "128 sites, at least 11.54 Å from their images", "formation energy, eV per atom": {"r²SCAN": -0.62, "PBEsol": -0.58, "RPBE": -0.56, "optB86b-vdW": -0.57}}, "sites": {"on the V site": {"solution energy, eV": {"against pure V": {"r²SCAN": 2.43, "PBEsol": 2.35, "RPBE": 2.23, "optB86b-vdW": 2.18}}, "agreement": "r²SCAN, PBEsol, RPBE and optB86b-vdW put it from 2.18 to 2.43 eV, a spread of 10% of r²SCAN's value.", "in r²SCAN": {"guest's nearest atoms' distances, Å": {"C": [2.29, 2.29, 2.29], "Al": [2.76, 2.76, 2.76], "V": [2.96, 2.96, 2.96, 2.96, 2.96, 2.96]}, "guest's moment, μB": 0.0, "relaxation volume, Å³": 15.7, "those distances in the perfect crystal, Å": {"C": [2.01, 2.01, 2.01]}, "guest's distance from the site, Å": 0.29, "largest move of a host atom, Å": 0.28, "strain energy of the fixed cell, eV": 0.09, "atoms around the guest (x y z from it, Å)": "C -1.52 0.88 -1.47; C 0.00 -1.75 -1.47; C 1.52 0.88 -1.47; Al -1.66 -0.96 1.99; Al 1.66 -0.96 1.99; Al 0.00 1.92 1.99; V -1.46 -2.55 -0.32; V -2.94 0.01 -0.32; V 1.48 2.54 -0.32; V 2.94 0.01 -0.32; V -1.48 2.54 -0.31; V 1.46 -2.55 -0.31; V -1.44 -0.83 -2.54; V 0.00 1.66 -2.54; V 1.44 -0.83 -2.54"}}, "on the Al site": {"solution energy, eV": {"against pure Al": {"r²SCAN": 2.33, "PBEsol": 2.13, "RPBE": 2.13, "optB86b-vdW": 2.07}}, "agreement": "r²SCAN, PBEsol, RPBE and optB86b-vdW put it from 2.07 to 2.33 eV, a spread of 11% of r²SCAN's value.", "in r²SCAN": {"guest's nearest atoms' distances, Å": {"V": [2.81, 2.81, 2.81, 2.81, 2.81, 2.81], "Al": [2.95, 2.95, 2.96, 2.96, 2.96, 2.96]}, "guest's moment, μB": 0.0, "relaxation volume, Å³": 12.5, "those distances in the perfect crystal, Å": {"V": [2.72, 2.72, 2.72, 2.72, 2.72, 2.72], "Al": [2.89, 2.89, 2.89, 2.89, 2.89, 2.89]}, "guest's distance from the site, Å": 0.0, "largest move of a host atom, Å": 0.09, "strain energy of the fixed cell, eV": 0.06, "atoms around the guest (x y z from it, Å)": "V 1.49 0.86 -2.22; V 1.49 0.86 2.22; V -1.49 0.86 -2.22; V 0.00 -1.72 -2.22; V -1.49 0.86 2.22; V 0.00 -1.72 2.22; Al 2.95 0.04 0.00; Al 1.51 2.54 0.00; Al -1.51 2.54 0.00; Al -1.44 -2.58 0.00; Al 1.44 -2.58 0.00; Al -2.96 0.04 0.00"}}}, "run_times": ["r²SCAN relaxation of the perfect supercell, in our DFT code (128 atoms): 65 s on 16 vCPUs (AMD EPYC).", "r²SCAN single points at the full cutoff, on the fine mesh with a search for lower electronic states, and on the coarse mesh, in our DFT code (128 atoms): 1,558 s on 16 vCPUs (AMD EPYC).", "single points in PBEsol, RPBE, optB86b-vdW, in our DFT code (128 atoms): 207 s on 8 vCPUs (AMD EPYC).", "relaxations of a reference crystal or molecule in each functional, in our DFT code, 10 runs (1 to 8 atoms): 4 to 51 s each on 8 vCPUs (AMD EPYC, Intel Xeon).", "a search for single sites' forms with the learned potential PET-OMat-S 1.0, which only proposes structures, 2 runs (128 atoms): 82 to 95 s each on 4 vCPUs (AMD EPYC).", "r²SCAN relaxations of one site, in our DFT code, 2 runs (128 atoms): 104 to 130 s each on 8 vCPUs (AMD EPYC 9755).", "r²SCAN single points at the full cutoff, on the fine mesh with a search for lower electronic states, and on the coarse mesh, in our DFT code, 2 runs (128 atoms): 32 to 51 s each on one H100.", "single points in PBEsol, RPBE, optB86b-vdW, in our DFT code, 2 runs (128 atoms): 10 s each on one H100."]}